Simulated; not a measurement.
{"formula": "Ca5Sb3F", "space_group": "I4/mcm", "property": "Seebeck coefficient against doping and temperature", "of": {"carriers": "electrons"}, "method": {"name": "Boltzmann equation at a constant relaxation time, on HSE06's bands with spin–orbit coupling, as our own script fitted them to its levels and r²SCAN's", "program": "The DFT code and BoltzTraP2 26.3.1", "known_error": "In our tests on 16 doped crystals with gaps under 1 eV in r²SCAN, it missed 66 measured coefficients by 20 μV/K in the median, and nine in ten by under 70."}, "notes": ["BoltzTraP2 interpolated the bands from 171 k-points that symmetry leaves distinct, and misses further points near the edges by about 7 meV.", "Each mass is that of one parabolic band with as many electrons and the same conductivity or Seebeck coefficient. Those are of the electrons alone, and count the undoped crystal's own among them.", "The values without an axis are for grains of all orientations side by side.", "While one sign of carrier conducts, the coefficient depends on how the relaxation time changes with energy, and not on its length. The second set of values has scattering in proportion to the density of states, which in doped crystals missed measurements by more, nearly always falling short, and sometimes had the wrong sign.", "Doping only moves the Fermi level in the static crystal's bands, which is crude at 10²¹ per cm³. Phonon drag and polarons are left out, and whether the crystal can be so doped or so heated isn't calculated.", "The remaining notes are on the crystal's structure and ground state.", "Without spin–orbit coupling, a narrow gap in r²SCAN+rVV10 of a compound of Sb, Te, Hg or Tl can be too wide as well as too narrow.", "With spin–orbit coupling a gap in r²SCAN+rVV10 is usually too narrow, so it needn't be nearer the real one than the gap without."], "caution": "Some of these results are doubtful; see the notes after them.", "values": {"net_doping_per_cm3": [1e+18, 1e+19, 1e+20, 1e+21], "seebeck_coefficient_microvolt_per_K": {"300 K": [-520, -323, -146, -51], "600 K": [-623, -427, -238, -83], "900 K": [-390, -476, -286, -106]}, "seebeck_coefficient_with_scattering_by_density_of_states_microvolt_per_K": {"300 K": [-471, -275, -97, -47], "600 K": [-552, -360, -172, -68], "900 K": [135, -392, -228, -81]}, "seebeck_coefficient_by_axis_microvolt_per_K": {"a": {"300 K": [-522, -326, -149, -55], "600 K": [-630, -434, -245, -88], "900 K": [-351, -482, -293, -108]}, "c": {"300 K": [-514, -318, -139, -30], "600 K": [-604, -406, -215, -62], "900 K": [-544, -455, -262, -92]}}, "conductivity_over_relaxation_time_1e18_per_ohm_m_s": {"300 K": [0.052, 0.51, 5.1, 44], "600 K": [0.049, 0.49, 4.8, 42], "900 K": [0.068, 0.46, 4.5, 39]}, "conductivity_over_relaxation_time_by_axis_1e18_per_ohm_m_s": {"a": {"300 K": [0.055, 0.55, 5.5, 53], "600 K": [0.054, 0.54, 5.4, 51], "900 K": [0.082, 0.53, 5.2, 48]}, "c": {"300 K": [0.044, 0.44, 4.2, 25], "600 K": [0.038, 0.38, 3.6, 24], "900 K": [0.041, 0.32, 3.0, 22]}}, "undoped_seebeck_coefficient_microvolt_per_K": {"600 K": 156, "900 K": 75}, "undoped_seebeck_coefficient_with_scattering_by_density_of_states_microvolt_per_K": {"600 K": 602, "900 K": 396}, "undoped_seebeck_coefficient_by_axis_microvolt_per_K": {"a": {"600 K": 242, "900 K": 132}, "c": {"600 K": -356, "900 K": -294}}, "undoped_conductivity_over_relaxation_time_1e18_per_ohm_m_s": {"600 K": 0.0023, "900 K": 0.057}, "undoped_conductivity_over_relaxation_time_by_axis_1e18_per_ohm_m_s": {"a": {"600 K": 0.003, "900 K": 0.073}, "c": {"600 K": 0.00099, "900 K": 0.023}}, "undoped_carriers_of_each_sign_per_cm3": {"600 K": 1.7e+16, "900 K": 4.8e+17}, "fermi_level_above_the_conduction_band_bottom_eV": {"300 K": [-0.09, -0.03, 0.05, 0.23], "600 K": [-0.24, -0.12, 0.01, 0.22], "900 K": [-0.41, -0.24, -0.05, 0.21]}, "conductivity_mass_in_electron_masses": {"300 K": [0.55, 0.55, 0.55, 0.65], "600 K": [0.58, 0.58, 0.59, 0.67], "900 K": [0.62, 0.62, 0.63, 0.72]}, "seebeck_mass_in_electron_masses": {"300 K": [1.2, 1.2, 1.3, 1.7], "600 K": [1.4, 1.4, 1.4, 1.5], "900 K": [1.4, 1.4, 1.4, 1.3]}, "highest_power_factor_over_relaxation_time_1e10_W_per_m_K2_s": {"300 K": 13, "600 K": 36, "900 K": 53}, "doping_at_that_power_factor_per_cm3": {"300 K": 6e+20, "600 K": 4e+20, "900 K": 5e+20}, "seebeck_coefficient_at_that_power_factor_microvolt_per_K": {"300 K": -70, "600 K": -134, "900 K": -164}, "with_a_coefficient_of_at_least_100_microvolt_per_K": {"highest_power_factor_over_relaxation_time_1e10_W_per_m_K2_s": {"300 K": 12}, "doping_at_that_power_factor_per_cm3": {"300 K": 2e+20}, "seebeck_coefficient_at_that_power_factor_microvolt_per_K": {"300 K": -100}}, "gap_of_these_bands_eV": 0.81}, "structure": {"cell": {"a": 8.442, "c": 13.827}, "sites": [["Ca", "4c", 0, 0, 0], ["Ca", "16l", 0.148, 0.648, 0.1411], ["Sb", "4a", 0, 0, 0.25], ["Sb", "8h", 0.3438, 0.8438, 0], ["F", "4b", 0, 0.5, 0.25]], "relaxed_in": "r²SCAN+rVV10", "starting_structure": "a guess, made by putting other elements into another crystal's structure, and relaxing or resizing it with learned potentials"}, "ground_state": {"method": "r²SCAN+rVV10", "program": "dft", "energy_above_hull_meV_per_atom": 0, "magnetic_order": "none"}, "notes_on_the_results": {"notes": ["The bands are r²SCAN's, corrected by a fit to HSE06's own levels at 46 k-points. Near the edges the fit misses a point that is left out of it by about 20 meV, on average.", "The bands have a gap of 0.81 eV, against a gap of 0.64 eV in r²SCAN with spin–orbit coupling. HSE06 was made self-consistent on a thin k-mesh, which can widen a narrow gap by about 0.05 eV.", "Within 0.3 eV of their bottom, the conduction bands have minima at the zone-boundary point k = (0.5, 0.5, 0) (2 valleys), at a point near k = (0, 0, 0.63) (2 valleys, 0.09 eV higher) and at Γ (one valley, 0.24 eV higher). Here k is in the reciprocal axes of the conventional cell. Near the conduction band's bottom the fit misses one of HSE06's own levels by 45 meV, so a valley there may be only the fit's, and the electrons' masses and coefficients may be well off. Valleys with a barrier of under 15 meV between them count as one.", "The undoped crystal's own electrons and holes change the coefficient by 10 μV/K or more up to 10¹⁸ per cm³ at 900 K, and the second set's often at heavier doping and lower temperature too. Those values hang on the gap, and on giving electrons and holes the same relaxation time.", "The undoped values hang on the gap, and the coefficient above all on the assumption that electrons and holes have the same relaxation time. At 600 K they hold only for a perfect crystal, since a real one's defects can outnumber so few carriers. At 300 K the gap is too wide for the sums to give them.", "The highest power factor is sought among the dopings of 10¹⁷ to 10²¹ per cm³ that give the coefficient the carriers' own sign, and leave the Fermi level within 0.5 eV of the gap. At 300 K its coefficient is under 100 μV/K in size, so the carriers' own conduction of heat would leave a poor thermoelectric."]}, "run_times": {"this_property": ["r²SCAN single point, 2 runs (18 atoms): 14 s (3×3×3 k-mesh) and 22 s (75 k-points) on 4 vCPUs (AMD EPYC).", "r²SCAN single point with band energies, 2 runs (18 atoms, 75 k-points): 12 s (bands at 20 k-points) and 18 s (bands at 50 k-points) on 16 vCPUs (AMD EPYC).", "r²SCAN+SOC single point with band energies, 8 runs (18 atoms, 75 k-points): from 32 s (bands at 7 k-points) to 1.9 min (bands at 55 k-points) on 16 vCPUs (Intel Xeon), summing to 9.4 min.", "Gaussian-process model of a hybrid's correction to the bands, 4 runs: 1 to 2 s each on 4 vCPUs (AMD EPYC), summing to 5 s.", "HSE06+SOC single point with band energies, 6 runs (18 atoms, 2×2×2 k-mesh, light settings): from 90 s (bands at 6 k-points) to 2.7 min (bands at 9 k-points) on 32 vCPUs (Intel Xeon), summing to 13 min.", "BoltzTraP2, band interpolation and Boltzmann transport (18 atoms, 9 bands, 171 irreducible k-points): 6 s on 4 vCPUs (AMD EPYC).", "BoltzTraP2, band interpolation and search for valleys (18 atoms, 9 bands, 171 irreducible k-points): 3 s on 4 vCPUs (AMD EPYC).", "Together these used 9.4 vCPU-hours."]}}